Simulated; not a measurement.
{"series": "Adsorption of compounds of Ga on hydroxylated bixbyite In₂O₃(111), with 3.4 bridging OH per nm²", "what_changes": "the ligands", "about": "These values are gathered from the members' own records, and the series may have further members that aren't given here. A pair of members is compared in the methods that have both. The methods disagree on it if two put it in opposite orders, each by more than any stated margin, and it's otherwise too close to tell if one is within that margin. Signs are counted likewise. A percentage is null where the mean size is within the margin. Agreement between methods doesn't show that they're right.", "quantities": [{"quantity": "adsorption energy, in eV", "methods_and_checks": ["Plane-wave PAW DFT, with one adsorbate in a periodic slab's cell. A learned potential proposed the poses, r²SCAN+rVV10 relaxed the best, and the other functionals took its lowest structure, which they relaxed again on metals and left as it was elsewhere, so another form may be lower in them. Each value is for the lowest structure found in which the adsorbate stays whole, counted from the clean slab and the free adsorbate, and is negative for binding. A member that reacted in every start, or in effect in its lowest structure, is missing. Reactions weren't searched for and no barrier was calculated, so a member with no remark on a lower product may be only metastable too. Members can also differ in their cell, as each one's coverage shows, and unlike surfaces in their slab's thickness and in how fully they're ended."], "members": [{"member": "GaCl3", "note": "0.6 per nm²; Ga bonded to the surface's O at 1.85 Å, hydrogen-bonded; counted from the monomer, though its vapour can be largely dimers; its class is unchecked against measurements", "r²SCAN+rVV10": -2.78, "rev-vdW-DF2": -2.3, "RPBE-D3": -2.14, "HSE06-D3": -2.89, "ωB97M-V": -2.79}, {"member": "GaMe3", "note": "0.6 per nm²; Ga bonded to the surface's O at 2.04 Å; the search also met a lower product of a reaction, at -1.67 eV in r²SCAN+rVV10; that product may have a partly filled band, so its energy may depend more than usual on the coverage; its class is unchecked against measurements; its own record has a doubt", "r²SCAN+rVV10": -1.54, "rev-vdW-DF2": -1.14, "RPBE-D3": -1.01, "HSE06-D3": -1.56, "ωB97M-V": -1.54}, {"member": "GaEt3", "note": "0.6 per nm²; Ga bonded to the surface's O at 2.05 Å; the search also met a lower product of a reaction, at -1.67 eV in r²SCAN+rVV10; that product may have a partly filled band, so its energy may depend more than usual on the coverage; its class is unchecked against measurements; its own record has a doubt", "r²SCAN+rVV10": -1.66, "rev-vdW-DF2": -1.23, "RPBE-D3": -1.11, "HSE06-D3": -1.72, "ωB97M-V": -1.68}, {"member": "Ga(NMe2)3", "note": "0.6 per nm²; Ga bonded to the surface's O at 1.87 Å, with 2 In–O bonds of the slab opened; counted from the monomer, though its vapour can be largely dimers; its class is unchecked against measurements", "r²SCAN+rVV10": -3.0, "rev-vdW-DF2": -2.34, "RPBE-D3": -2.11, "HSE06-D3": -3.05, "ωB97M-V": -3.06}], "agreement": {"margin": 0.05, "all methods": {"on_each_member's_sign": {"agree": 4, "disagree": 0}, "on_each_pair's_order": {"agree": 5, "disagree": 0, "too_close_to_tell": 1}}, "rev-vdW-DF2 against r²SCAN+rVV10": {"on_each_member's_sign": {"agree": 4, "disagree": 0}, "on_each_pair's_order": {"agree": 5, "disagree": 0, "too_close_to_tell": 1}, "mean_difference": 0.493, "mean_absolute_difference_as_percent_of_the_mean_size": 21.9, "mean_absolute_difference_in_changes_between_members_as_percent_of_their_mean_size": 15.1}, "RPBE-D3 against r²SCAN+rVV10": {"on_each_member's_sign": {"agree": 4, "disagree": 0}, "on_each_pair's_order": {"agree": 5, "disagree": 0, "too_close_to_tell": 1}, "mean_difference": 0.652, "mean_absolute_difference_as_percent_of_the_mean_size": 29.1, "mean_absolute_difference_in_changes_between_members_as_percent_of_their_mean_size": 21.3}, "HSE06-D3 against r²SCAN+rVV10": {"on_each_member's_sign": {"agree": 4, "disagree": 0}, "on_each_pair's_order": {"agree": 6, "disagree": 0}, "mean_difference": -0.06, "mean_absolute_difference_as_percent_of_the_mean_size": 2.7, "mean_absolute_difference_in_changes_between_members_as_percent_of_their_mean_size": 5.1}, "ωB97M-V against r²SCAN+rVV10": {"on_each_member's_sign": {"agree": 4, "disagree": 0}, "on_each_pair's_order": {"agree": 6, "disagree": 0}, "mean_difference": -0.0225, "mean_absolute_difference_as_percent_of_the_mean_size": 1.0, "mean_absolute_difference_in_changes_between_members_as_percent_of_their_mean_size": 3.5}}}]}